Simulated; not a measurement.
{"material": "R-3m Bi₂Te₂Se(0001) on I4₁/amd GdVO₄(100)", "family": "junctions of semiconductors and insulators", "design": {"substrate": "GdVO4", "film": "Bi2Te2Se", "fit": 1}, "method": "One abrupt interface between two stoichiometric slabs in vacuum, at 0 K, with the film strained to the substrate. Indices are on the axes of each space group's standard setting. Each crystal was relaxed beforehand in r²SCAN+rVV10 in VASP. The learned potential PET-MAD ranked its faces and endings, and with D3 chose the arrangement, and but for magnetic metals and some other magnets set the film's thinning and inner displacements and each slab's far face, which DFT holds as they are. r²SCAN+rVV10 in our DFT code (PAW, 480 eV, dipole correction) relaxed up to 6 Å on each side of the interface, and the same atoms of each slab alone, for up to three pairs of endings. The values are those of the pair with the highest work of separation less the cost of its two cuts, which is the potential's less what the bare slabs gain in DFT. Band edges are those of the unstrained bulk crystals in HSE06, plus any spin–orbit shift, lined up by the atoms' potentials in each slab's middle, and followed to the interface along any field there. The spin–orbit shifts of Bi₂Te₂Se are HSE06's own, on that build. They're how far the whole zone's edges move, against the mean potential, when the coupling is turned on. The spin–orbit shifts of GdVO₄ are from r²SCAN in VASP.", "check_against_measurements": {"summary": "The valence offsets were compared with published measurements on 103 pairs, whatever face was measured, and the conduction offsets on 40, many of them derived from measured gaps. They were 0.91 and 0.93 eV off (root mean square). Half of the valence offsets were within 0.38 eV, but 19 missed by over 1 eV, and the worst by 3.9 eV. Sorted afterwards, those with a face that is said to be made neutral by a partly filled plane, or with a warning of a field, did no better than predicting no change, and those with a gap of over 6 eV were about 1.2 eV off. The work and the dipole are unchecked. About a fifth of the library was added after this comparison: most of its magnets, ordered alloys and semimetals, every crystal of over 24 atoms, and those with Pr, Nd or a noble gas.", "properties": {"valence offset": {"bar": "missed, with a mean error in a change of 0.92 eV, against a bar of 0.35 and 1.76 for predicting no change", "least_change_taken_as_resolved": "0.95 eV"}, "conduction offset": {"bar": "missed, with a mean error in a change of 0.70 eV, against a bar of 0.35 and 1.42 for predicting no change", "least_change_taken_as_resolved": "0.95 eV"}}}, "known_limit": "Where our DFT code holds a lanthanide's 4f shell in the core, it uses pslibrary's PAW files with an added f projector. That projector was set by agreement with VASP, so a repeat in VASP isn't wholly independent. Our DFT code often warns that a k-mesh, which is shifted off Γ, lacks the crystal's symmetry. For 107 bulk crystals with that warning, the HSE06 gaps were within 0.1 eV of VASP's. Its effect on the slabs is untested.", "warnings": ["The 4f electrons of Gd are held in the core, as for a trivalent atom, by pslibrary's PAW files with an added f projector that was set by agreement with VASP.", "Nothing tests how far the two crystals would react in time, or whether this interface could be grown. Other faces, endings or oxygen contents can give very different values."], "caution": "Some of these results are doubtful; see the notes after them.", "substrate": {"formula": "GdVO4", "space_group": "I4_1/amd", "lattice_lengths_A": [7.159, 7.159, 6.317], "face": "(100)", "cells_in_the_ending": 1, "outer_planes_before_relaxing": "O₂, Gd₂V₂O₄ at 1.3 Å, O₂ at 2.6 Å", "on_the_relaxed_bare_face": "each element's outermost atom lies at a depth of 0.0 Å for O, 1.2 Å for V and 1.3 Å for Gd", "hse06_gap_eV": 4.46, "r2scan_rvv10_gap_without_spin_orbit_coupling_eV": 3.31, "spin_orbit_coupling_included": true, "bare_ionisation_energy_eV": 8.59, "bare_electron_affinity_eV": 4.13}, "film": {"formula": "Bi2Te2Se", "space_group": "R-3m", "lattice_lengths_A": [4.306, 4.306, 30.945], "face": "(0001)", "cells_in_the_ending": 1, "outer_planes_before_relaxing": "Te, Bi at 1.8 Å", "on_the_relaxed_bare_face": "each element's outermost atom lies at a depth of 0.0 Å for Te, 1.8 Å for Bi and 3.7 Å for Se", "note": "The lattice lengths are the unstrained crystal's, and the bare levels the strained film's.", "hse06_gap_eV": 0.24, "r2scan_rvv10_gap_without_spin_orbit_coupling_eV": 0.54, "spin_orbit_coupling_included": true, "bare_ionisation_energy_eV": 5.31, "bare_electron_affinity_eV": 5.07}, "fit": "6 cells of Bi₂Te₂Se(0001) on 2 of GdVO₄(100), with [10-10] along [010], in 90.4 Å² and 234 atoms; the film is strained by −2.2% and −4.0% in the plane and +4.4% along its normal", "values": {"valence_offset_eV": 3.12, "conduction_offset_eV": -1.1, "work_of_separation_J_per_m2": 0.32, "shortest_distance_across_A": 3.12, "interface_dipole_eV": -0.16, "alignment": "straddling (type I), with the lower conduction edge in Bi₂Te₂Se and the higher valence edge in Bi₂Te₂Se"}, "standard_errors": {}, "definitions": {"valence_offset_eV": "The film's valence edge less the substrate's.", "conduction_offset_eV": "The film's conduction edge less the substrate's.", "work_of_separation_J_per_m2": "The energy to part the interface into two relaxed slabs, with the film still strained.", "shortest_distance_across_A": "The shortest distance between an atom of the substrate and one of the film.", "interface_dipole_eV": "How far joining raises the film's levels against the substrate's, from where a common vacuum level puts them."}, "search": ["the learned potential PET-MAD, with D3's dispersion, relaxed 32 placings, and has a work of separation of 0.34 J/m² for this one", "GdVO₄ ends, before relaxing and in one cell of its face, in O₂, Gd₂V₂O₄ at 1.3 Å, O₂ at 2.6 Å", "Bi₂Te₂Se ends, before relaxing and in one cell of its face, in Te, Bi at 1.8 Å", "the potential has no spin, and was given Y in place of Gd"], "other_endings": [], "bonding": "shortest distance across 3.12 Å (Te–O, the film's atom first); contacts within 1.17 times their covalent radii and 0.7 Å of both atoms' shortest: none", "structure": {"cell_A": [[0.0, 7.159, 0.0], [-12.633, 0.0, 0.0], [0.0, 0.0, 64.8]], "symbols": "O O Gd Gd V V O O O O O O O O Gd Gd V V O O O O O O O O Gd Gd V V O O O O O O O O Gd Gd V V O O O O O O O O Gd Gd V V O O O O O O O O Gd Gd V V O O O O O O O O Gd Gd V V O O O O O O O O Gd Gd V V O O O O O O O O Gd Gd V V O O O O O O O O Gd Gd V V O O O O O O O O Gd Gd V V O O O O O O O O Gd Gd V V O O O O O O Te Bi Se Bi Te Te Bi Se Bi Te Te Bi Se Bi Te Te Bi Se Bi Te Te Bi Se Bi Te Te Bi Se Bi Te Te Bi Se Bi Te Te Bi Se Bi Te Te Bi Se Bi Te Te Bi Se Bi Te Te Bi Se Bi Te Te Bi Se Bi Te Te Bi Se Bi Te Te Bi Se Bi Te Te Bi Se Bi Te Te Bi Se Bi Te Te Bi Se Bi Te Te Bi Se Bi Te", "substrate_atoms": 144, "positions_from_the_learned_potential_A": [[-1.16, 3.58, 6.57], [-0.42, 0.0, 6.58], [-4.79, 7.16, 7.89], [-3.11, 3.58, 7.89], [-6.31, 3.58, 7.76], [-1.58, 7.16, 7.76], [-5.17, 2.27, 7.71], [-2.72, 1.3, 7.71], [-5.17, 4.88, 7.7], [-2.71, 5.85, 7.7], [-0.5, 7.15, 9.13], [-1.07, 3.58, 9.13], [-4.26, 7.15, 10.06], [-3.63, 3.58, 10.06], [-1.57, 3.58, 11.35], [-6.32, 7.16, 11.35], [-3.15, 7.16, 11.36], [-4.74, 3.58, 11.36], [-2.06, 5.84, 11.38], [-5.83, 4.89, 11.37], [-2.06, 1.31, 11.37], [-5.83, 2.26, 11.37], [-3.65, 3.58, 12.66], [-4.25, 7.16, 12.66], [-1.09, 3.58, 13.61], [-0.49, 0.0, 13.61], [-4.74, 0.0, 14.93], [-3.16, 3.58, 14.93], [-6.32, 3.58, 14.93], [-1.58, 0.0, 14.93], [-5.22, 2.26, 14.93], [-2.67, 1.32, 14.93], [-5.22, 4.9, 14.93], [-2.67, 5.84, 14.93], [-0.49, 0.0, 16.24], [-1.09, 3.58, 16.24], [-4.25, 0.0, 17.19], [-3.65, 3.58, 17.19], [-1.58, 3.58, 18.5], [-6.32, 0.0, 18.5], [-3.16, 0.0, 18.5], [-4.74, 3.58, 18.5], [-2.07, 5.84, 18.5], [-5.83, 4.9, 18.5], [-2.07, 1.32, 18.5], [-5.83, 2.26, 18.5], [-3.65, 3.58, 19.82], [-4.25, 7.16, 19.82], [-1.09, 3.58, 20.77], [-0.49, 0.0, 20.77], [-4.73, 0.0, 22.05], [-3.16, 3.58, 22.05], [-6.31, 3.59, 22.06], [-1.59, 7.16, 22.07], [-5.22, 2.27, 22.08], [-2.68, 1.31, 22.07], [-5.23, 4.9, 22.05], [-2.67, 5.84, 22.05], [-0.47, 7.15, 23.38], [-1.12, 3.57, 23.38], [-4.23, 7.11, 24.3], [-3.67, 3.64, 24.3], [-1.63, 3.58, 25.53], [-6.27, 0.01, 25.52], [-3.16, 0.01, 25.65], [-4.74, 3.58, 25.65], [-2.04, 5.86, 25.8], [-5.86, 4.9, 25.8], [-2.02, 1.31, 25.63], [-5.88, 2.29, 25.63], [-3.6, 3.5, 26.87], [-4.31, 0.11, 26.86], [-7.47, 3.58, 6.57], [-6.73, 0.0, 6.58], [-11.1, 7.16, 7.89], [-9.42, 3.58, 7.89], [-12.63, 3.58, 7.76], [-7.89, 7.16, 7.76], [-11.49, 2.27, 7.71], [-9.03, 1.3, 7.71], [-11.49, 4.88, 7.7], [-9.03, 5.85, 7.7], [-6.82, 7.15, 9.13], [-7.39, 3.58, 9.13], [-10.58, 7.15, 10.06], [-9.94, 3.58, 10.06], [-7.89, 3.58, 11.35], [-0.0, 7.16, 11.35], [-9.47, 7.16, 11.36], [-11.06, 3.58, 11.36], [-8.38, 5.84, 11.38], [-12.15, 4.89, 11.37], [-8.38, 1.31, 11.37], [-12.14, 2.26, 11.37], [-9.96, 3.58, 12.66], [-10.57, 7.16, 12.66], [-7.41, 3.58, 13.61], [-6.8, 0.0, 13.61], [-11.05, 0.0, 14.93], [-9.48, 3.58, 14.93], [0.0, 3.58, 14.93], [-7.9, 0.0, 14.93], [-11.54, 2.26, 14.93], [-8.99, 1.32, 14.93], [-11.54, 4.9, 14.93], [-8.99, 5.84, 14.93], [-6.8, 0.0, 16.24], [-7.41, 3.58, 16.24], [-10.57, 0.0, 17.19], [-9.96, 3.58, 17.19], [-7.9, 3.58, 18.5], [0.0, 0.0, 18.5], [-9.48, 0.0, 18.5], [-11.05, 3.58, 18.5], [-8.38, 5.84, 18.5], [-12.15, 4.9, 18.5], [-8.38, 1.32, 18.5], [-12.15, 2.26, 18.5], [-9.96, 3.58, 19.82], [-10.57, 7.16, 19.82], [-7.41, 3.58, 20.77], [-6.8, 0.0, 20.77], [-11.05, 0.0, 22.05], [-9.48, 3.58, 22.05], [-12.63, 3.58, 22.07], [-7.9, 0.01, 22.06], [-11.54, 2.27, 22.06], [-8.99, 1.32, 22.05], [-11.54, 4.89, 22.07], [-8.99, 5.85, 22.07], [-6.78, 0.02, 23.37], [-7.43, 3.6, 23.37], [-10.55, 0.06, 24.3], [-9.99, 3.53, 24.29], [-7.94, 3.59, 25.52], [-12.59, 0.0, 25.53], [-9.47, 0.01, 25.65], [-11.06, 3.59, 25.65], [-8.33, 5.86, 25.64], [-12.2, 4.89, 25.63], [-8.36, 1.32, 25.8], [-12.18, 2.28, 25.79], [-9.91, 3.68, 26.86], [-10.62, 7.08, 26.86], [-3.98, 3.12, 58.23], [-6.09, 4.29, 56.41], [-3.98, 5.46, 54.49], [-8.2, 3.05, 52.59], [-6.09, 4.23, 50.77], [-3.99, 5.46, 47.47], [-8.2, 3.06, 45.65], [-6.09, 4.25, 43.74], [-3.99, 5.43, 41.82], [-6.09, 6.61, 40.0], [-6.09, 4.27, 36.71], [-3.99, 5.45, 34.88], [-3.99, 3.05, 33.02], [-6.09, 4.21, 31.08], [-3.98, 5.39, 29.3], [-8.19, 3.12, 58.23], [-10.3, 4.29, 56.41], [-8.19, 5.46, 54.49], [-12.41, 3.05, 52.59], [-10.3, 4.23, 50.77], [-8.2, 5.46, 47.47], [-12.41, 3.06, 45.65], [-10.3, 4.25, 43.74], [-8.2, 5.43, 41.82], [-10.3, 6.61, 40.0], [-10.3, 4.27, 36.71], [-8.2, 5.45, 34.88], [-8.21, 3.04, 32.98], [-10.3, 4.21, 31.05], [-8.18, 5.38, 29.25], [-6.09, 6.7, 58.23], [-8.19, 0.71, 56.41], [-6.09, 1.88, 54.49], [-10.3, 6.63, 52.59], [-8.2, 0.65, 50.77], [-6.09, 1.88, 47.47], [-10.3, 6.64, 45.65], [-8.2, 0.67, 43.74], [-6.09, 1.85, 41.82], [-8.2, 3.03, 40.0], [-8.2, 0.69, 36.71], [-6.09, 1.87, 34.88], [-6.07, 6.62, 32.98], [-8.2, 0.63, 31.08], [-6.11, 1.8, 29.25], [-12.4, 3.12, 58.23], [-1.88, 4.29, 56.41], [-12.41, 5.46, 54.49], [-3.99, 3.05, 52.59], [-1.88, 4.23, 50.77], [-12.41, 5.46, 47.47], [-3.99, 3.06, 45.65], [-1.88, 4.25, 43.74], [-12.41, 5.43, 41.82], [-1.88, 6.61, 40.0], [-1.88, 4.27, 36.71], [-12.41, 5.45, 34.88], [-12.39, 3.03, 33.0], [-1.88, 4.21, 31.07], [-12.43, 5.39, 29.25], [-10.3, 6.7, 58.23], [-12.4, 0.71, 56.41], [-10.3, 1.88, 54.49], [-1.88, 6.63, 52.59], [-12.41, 0.65, 50.77], [-10.3, 1.88, 47.47], [-1.88, 6.64, 45.65], [-12.41, 0.67, 43.74], [-10.3, 1.85, 41.82], [-12.41, 3.03, 40.0], [-12.41, 0.69, 36.71], [-10.3, 1.87, 34.88], [-10.3, 6.63, 33.03], [-12.4, 0.63, 31.07], [-10.31, 1.81, 29.3], [-1.87, 6.7, 58.23], [-3.98, 0.71, 56.41], [-1.88, 1.88, 54.49], [-6.09, 6.63, 52.59], [-3.99, 0.65, 50.77], [-1.88, 1.88, 47.47], [-6.09, 6.64, 45.65], [-3.99, 0.67, 43.74], [-1.88, 1.85, 41.82], [-3.99, 3.03, 40.0], [-3.99, 0.69, 36.71], [-1.88, 1.87, 34.88], [-1.9, 6.61, 33.0], [-3.99, 0.63, 31.04], [-1.85, 1.81, 29.25]], "relaxed_positions_A": [[-1.16, 3.58, 6.57], [-0.42, 0.0, 6.58], [-4.79, 7.16, 7.89], [-3.11, 3.58, 7.89], [-6.31, 3.58, 7.76], [-1.58, 7.16, 7.76], [-5.17, 2.27, 7.71], [-2.72, 1.3, 7.71], [-5.17, 4.88, 7.7], [-2.71, 5.85, 7.7], [-0.5, 7.15, 9.13], [-1.07, 3.58, 9.13], [-4.26, 7.15, 10.06], [-3.63, 3.58, 10.06], [-1.57, 3.58, 11.35], [-6.32, 7.16, 11.35], [-3.15, 7.16, 11.36], [-4.74, 3.58, 11.36], [-2.06, 5.84, 11.38], [-5.83, 4.89, 11.37], [-2.06, 1.31, 11.37], [-5.83, 2.26, 11.37], [-3.65, 3.58, 12.66], [-4.25, 7.16, 12.66], [-1.09, 3.58, 13.61], [-0.49, 0.0, 13.61], [-4.74, 0.0, 14.93], [-3.16, 3.58, 14.93], [-6.32, 3.58, 14.93], [-1.58, 0.0, 14.93], [-5.22, 2.26, 14.93], [-2.67, 1.32, 14.93], [-5.22, 4.9, 14.93], [-2.67, 5.84, 14.93], [-0.49, 0.0, 16.24], [-1.09, 3.58, 16.24], [-4.25, 0.0, 17.19], [-3.65, 3.58, 17.19], [-1.58, 3.58, 18.5], [-6.32, 0.0, 18.5], [-3.16, 0.0, 18.5], [-4.74, 3.58, 18.5], [-2.07, 5.84, 18.5], [-5.83, 4.9, 18.5], [-2.07, 1.32, 18.5], [-5.83, 2.26, 18.5], [-3.65, 3.58, 19.82], [-4.25, 7.16, 19.82], [-1.09, 3.58, 20.77], [-0.49, 0.0, 20.77], [-4.73, 0.0, 22.09], [-3.17, 3.58, 22.09], [-6.32, 3.59, 22.08], [-1.57, 7.16, 22.08], [-5.23, 2.27, 22.09], [-2.66, 1.31, 22.09], [-5.24, 4.9, 22.06], [-2.66, 5.84, 22.06], [-0.48, 7.14, 23.4], [-1.1, 3.56, 23.4], [-4.24, 7.08, 24.33], [-3.66, 3.67, 24.34], [-1.61, 3.59, 25.62], [-6.29, 0.0, 25.61], [-3.16, 0.01, 25.68], [-4.73, 3.58, 25.69], [-2.04, 5.86, 25.86], [-5.86, 4.89, 25.86], [-2.03, 1.32, 25.63], [-5.87, 2.28, 25.63], [-3.6, 3.48, 26.91], [-4.3, 0.12, 26.9], [-7.47, 3.58, 6.57], [-6.73, 0.0, 6.58], [-11.1, 7.16, 7.89], [-9.42, 3.58, 7.89], [-12.63, 3.58, 7.76], [-7.89, 7.16, 7.76], [-11.49, 2.27, 7.71], [-9.03, 1.3, 7.71], [-11.49, 4.88, 7.7], [-9.03, 5.85, 7.7], [-6.82, 7.15, 9.13], [-7.39, 3.58, 9.13], [-10.58, 7.15, 10.06], [-9.94, 3.58, 10.06], [-7.89, 3.58, 11.35], [-0.0, 7.16, 11.35], [-9.47, 7.16, 11.36], [-11.06, 3.58, 11.36], [-8.38, 5.84, 11.38], [-12.15, 4.89, 11.37], [-8.38, 1.31, 11.37], [-12.14, 2.26, 11.37], [-9.96, 3.58, 12.66], [-10.57, 7.16, 12.66], [-7.41, 3.58, 13.61], [-6.8, 0.0, 13.61], [-11.05, 0.0, 14.93], [-9.48, 3.58, 14.93], [0.0, 3.58, 14.93], [-7.9, 0.0, 14.93], [-11.54, 2.26, 14.93], [-8.99, 1.32, 14.93], [-11.54, 4.9, 14.93], [-8.99, 5.84, 14.93], [-6.8, 0.0, 16.24], [-7.41, 3.58, 16.24], [-10.57, 0.0, 17.19], [-9.96, 3.58, 17.19], [-7.9, 3.58, 18.5], [0.0, 0.0, 18.5], [-9.48, 0.0, 18.5], [-11.05, 3.58, 18.5], [-8.38, 5.84, 18.5], [-12.15, 4.9, 18.5], [-8.38, 1.32, 18.5], [-12.15, 2.26, 18.5], [-9.96, 3.58, 19.82], [-10.57, 7.16, 19.82], [-7.41, 3.58, 20.77], [-6.8, 0.0, 20.77], [-11.05, -0.0, 22.09], [-9.48, 3.58, 22.09], [-12.64, 3.58, 22.08], [-7.89, 0.01, 22.08], [-11.55, 2.26, 22.06], [-8.98, 1.32, 22.06], [-11.55, 4.89, 22.09], [-8.98, 5.85, 22.09], [-6.79, 0.02, 23.39], [-7.42, 3.6, 23.39], [-10.56, 0.09, 24.34], [-9.98, 3.5, 24.33], [-7.92, 3.58, 25.61], [-12.61, 0.01, 25.62], [-9.48, -0.0, 25.69], [-11.05, 3.59, 25.68], [-8.35, 5.86, 25.63], [-12.18, 4.89, 25.63], [-8.35, 1.31, 25.85], [-12.18, 2.28, 25.86], [-9.92, 3.69, 26.9], [-10.61, 7.06, 26.91], [-3.98, 3.11, 58.29], [-6.08, 4.29, 56.47], [-3.98, 5.46, 54.56], [-8.19, 3.04, 52.65], [-6.09, 4.22, 50.83], [-3.98, 5.46, 47.54], [-8.19, 3.06, 45.72], [-6.09, 4.24, 43.8], [-3.98, 5.43, 41.89], [-6.09, 6.61, 40.07], [-6.09, 4.26, 36.77], [-3.98, 5.44, 34.95], [-3.98, 3.04, 33.07], [-6.09, 4.22, 31.15], [-3.98, 5.37, 29.36], [-8.19, 3.11, 58.29], [-10.29, 4.29, 56.47], [-8.19, 5.46, 54.56], [-12.41, 3.04, 52.65], [-10.3, 4.22, 50.83], [-8.19, 5.46, 47.54], [-12.4, 3.06, 45.72], [-10.3, 4.24, 43.8], [-8.19, 5.43, 41.89], [-10.3, 6.61, 40.07], [-10.3, 4.26, 36.77], [-8.19, 5.44, 34.95], [-8.22, 3.03, 33.02], [-10.3, 4.2, 31.1], [-8.17, 5.38, 29.3], [-6.08, 6.69, 58.29], [-8.19, 0.71, 56.47], [-6.09, 1.88, 54.56], [-10.3, 6.62, 52.65], [-8.2, 0.64, 50.83], [-6.09, 1.88, 47.54], [-10.3, 6.64, 45.72], [-8.2, 0.66, 43.8], [-6.09, 1.85, 41.89], [-8.2, 3.03, 40.07], [-8.19, 0.68, 36.77], [-6.09, 1.87, 34.95], [-6.07, 6.61, 33.02], [-8.2, 0.64, 31.14], [-6.12, 1.8, 29.3], [-12.4, 3.11, 58.29], [-1.87, 4.29, 56.47], [-12.4, 5.46, 54.56], [-3.98, 3.04, 52.65], [-1.88, 4.22, 50.83], [-12.41, 5.46, 47.54], [-3.98, 3.06, 45.72], [-1.88, 4.24, 43.8], [-12.41, 5.43, 41.89], [-1.88, 6.61, 40.07], [-1.88, 4.26, 36.77], [-12.4, 5.44, 34.95], [-12.38, 3.03, 33.03], [-1.88, 4.21, 31.14], [-12.44, 5.38, 29.3], [-10.29, 6.69, 58.29], [-12.4, 0.71, 56.47], [-10.3, 1.88, 54.56], [-1.88, 6.62, 52.65], [-12.41, 0.64, 50.83], [-10.3, 1.88, 47.54], [-1.88, 6.64, 45.72], [-12.41, 0.66, 43.8], [-10.3, 1.85, 41.89], [-12.41, 3.03, 40.07], [-12.41, 0.68, 36.77], [-10.3, 1.87, 34.95], [-10.3, 6.62, 33.07], [-12.4, 0.63, 31.14], [-10.31, 1.79, 29.36], [-1.87, 6.69, 58.29], [-3.98, 0.71, 56.47], [-1.87, 1.88, 54.56], [-6.09, 6.62, 52.65], [-3.98, 0.64, 50.83], [-1.88, 1.88, 47.54], [-6.09, 6.64, 45.72], [-3.98, 0.66, 43.8], [-1.88, 1.85, 41.89], [-3.98, 3.03, 40.07], [-3.98, 0.68, 36.77], [-1.88, 1.87, 34.95], [-1.9, 6.61, 33.04], [-3.99, 0.62, 31.1], [-1.85, 1.79, 29.3]], "largest_force_eV_per_A": 0.054}, "notes_on_the_results": {"warnings": ["Spin–orbit coupling may close or invert Bi₂Te₂Se's gap, so its edges may be out by a few tenths of an eV.", "The comparison with measurements had no search of the whole zone, and took every spin–orbit shift from r²SCAN, so it doesn't test how the edges of Bi₂Te₂Se are found here."]}, "run_times": ["structure search with the learned potential PET-MAD and D3 (234 atoms): 401 s on 16 vCPUs (AMD EPYC).", "r²SCAN+rVV10 potentials and edges of a bulk crystal in our DFT code (12 atoms): 6 s on 16 vCPUs (AMD EPYC).", "HSE06 band edges of a bulk crystal in our DFT code (12 atoms): 31 s on 16 vCPUs (AMD EPYC).", "r²SCAN+rVV10 potentials and edges of a bulk crystal in our DFT code (5 atoms): 8 s on 16 vCPUs (AMD EPYC).", "HSE06 band edges of a bulk crystal in our DFT code (5 atoms): 10 s on 16 vCPUs (AMD EPYC).", "r²SCAN+rVV10 relaxation of a slab in our DFT code, 4 runs (144 to 234 atoms): 655 to 16,858 s each on 16 vCPUs (Intel Xeon).", "r²SCAN+rVV10 single point of a slab in our DFT code (234 atoms): 1,739 s on 60 vCPUs (AMD EPYC).", "r²SCAN+rVV10 single point of a slab in our DFT code (144 atoms): 553 s on 16 vCPUs (Intel Xeon).", "r²SCAN+rVV10 relaxation of a slab in our DFT code (90 atoms): 303 s on 16 vCPUs (Intel Xeon).", "r²SCAN+rVV10 single point of a slab in our DFT code (90 atoms): 369 s on 16 vCPUs (Intel Xeon).", "HSE06 band edges of GdVO₄, at listed points and over the zone, in our DFT code (12 atoms): 28 s on 16 vCPUs (Intel Xeon).", "HSE06 band edges of Bi₂Te₂Se, at listed points and over the zone, in our DFT code (5 atoms): 17 s on 16 vCPUs (Intel Xeon).", "HSE06 band edges of Bi₂Te₂Se over the zone, without and with spin–orbit coupling, each started from r²SCAN, in our DFT code (5 atoms): 172 s on 16 vCPUs (Intel Xeon)."]}